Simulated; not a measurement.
{"material": "Immm Na₂PtO₂(011) on 4H SiC(10-10)", "family": "junctions of semiconductors and insulators", "design": {"substrate": "SiC 4H", "film": "Na2PtO2", "fit": 1}, "method": "One abrupt interface between two stoichiometric slabs in vacuum, at 0 K, with the film strained to the substrate. Indices are on the axes of each space group's standard setting. Each crystal was relaxed beforehand in r²SCAN+rVV10 in VASP. The learned potential PET-MAD ranked its faces and endings, and with D3 chose the arrangement, and but for magnetic metals and some other magnets set the film's thinning and inner displacements and each slab's far face, which DFT holds as they are. r²SCAN+rVV10 in our DFT code (PAW, 480 eV, dipole correction) relaxed up to 6 Å on each side of the interface, and the same atoms of each slab alone, for up to three pairs of endings. The values are those of the pair with the highest work of separation less the cost of its two cuts, which is the potential's less what the bare slabs gain in DFT. Band edges are those of the unstrained bulk crystals in HSE06, plus any spin–orbit shift from r²SCAN in VASP, lined up by the atoms' potentials in each slab's middle, and followed to the interface along any field there.", "check_against_measurements": {"summary": "The valence offsets were compared with published measurements on 103 pairs, whatever face was measured, and the conduction offsets on 40, many of them derived from measured gaps. They were 0.91 and 0.93 eV off (root mean square). Half of the valence offsets were within 0.38 eV, but 19 missed by over 1 eV, and the worst by 3.9 eV. Sorted afterwards, those with a face that is said to be made neutral by a partly filled plane, or with a warning of a field, did no better than predicting no change, and those with a gap of over 6 eV were about 1.2 eV off. The work and the dipole are unchecked. About a fifth of the library was added after this comparison: most of its magnets, ordered alloys and semimetals, every crystal of over 24 atoms, and those with Pr, Nd or a noble gas.", "properties": {"valence offset": {"bar": "missed, with a mean error in a change of 0.92 eV, against a bar of 0.35 and 1.76 for predicting no change", "least_change_taken_as_resolved": "0.95 eV"}, "conduction offset": {"bar": "missed, with a mean error in a change of 0.70 eV, against a bar of 0.35 and 1.42 for predicting no change", "least_change_taken_as_resolved": "0.95 eV"}}}, "known_limit": "Our DFT code often warns that a k-mesh, which is shifted off Γ, lacks the crystal's symmetry. For 107 bulk crystals with that warning, the HSE06 gaps were within 0.1 eV of VASP's. Its effect on the slabs is untested.", "warnings": ["Nothing tests how far the two crystals would react in time, or whether this interface could be grown. Other faces, endings or oxygen contents can give very different values."], "caution": "Some of these results are doubtful; see the notes after them.", "substrate": {"formula": "SiC", "space_group": "P6_3mc (4H)", "lattice_lengths_A": [3.074, 3.074, 10.063], "face": "(10-10)", "cells_in_the_ending": 1, "outer_planes_before_relaxing": "SiC, Si₂C₂ at 0.9 Å, SiC at 1.8 Å, SiC at 2.7 Å", "on_the_relaxed_bare_face": "each element's outermost atom lies at a depth of 0.0 Å for C and 0.1 Å for Si", "hse06_gap_eV": 3.14, "r2scan_rvv10_gap_without_spin_orbit_coupling_eV": 2.57, "spin_orbit_coupling_included": false, "bare_ionisation_energy_eV": 6.4, "bare_electron_affinity_eV": 3.25}, "film": {"formula": "Na2PtO2", "space_group": "Immm", "lattice_lengths_A": [3.136, 4.539, 9.351], "face": "(011)", "cells_in_the_ending": 1, "outer_planes_before_relaxing": "Na, O at 0.7 Å, Pt at 1.3 Å, O at 1.9 Å", "on_the_relaxed_bare_face": "each element's outermost atom lies at a depth of 0.0 Å for Na, 0.5 Å for O and 1.2 Å for Pt", "note": "The lattice lengths are the unstrained crystal's, and the bare levels the strained film's.", "hse06_gap_eV": 3.19, "r2scan_rvv10_gap_without_spin_orbit_coupling_eV": 1.97, "spin_orbit_coupling_included": true, "bare_ionisation_energy_eV": 3.14, "bare_electron_affinity_eV": -0.05}, "fit": "2 cells of Na₂PtO₂(011) on 1 of SiC(10-10), with [100] along [1-210], in 30.9 Å² and 106 atoms; the film is strained by −2.0% and −3.2% in the plane and +3.3% along its normal", "values": {"valence_offset_eV": 0.78, "conduction_offset_eV": 0.83, "work_of_separation_J_per_m2": 1.86, "shortest_distance_across_A": 1.7, "interface_dipole_eV": -2.48, "alignment": "staggered (type II), with the lower conduction edge in SiC and the higher valence edge in Na₂PtO₂"}, "standard_errors": {}, "definitions": {"valence_offset_eV": "The film's valence edge less the substrate's.", "conduction_offset_eV": "The film's conduction edge less the substrate's.", "work_of_separation_J_per_m2": "The energy to part the interface into two relaxed slabs, with the film still strained.", "shortest_distance_across_A": "The shortest distance between an atom of the substrate and one of the film.", "interface_dipole_eV": "How far joining raises the film's levels against the substrate's, from where a common vacuum level puts them."}, "search": ["the learned potential PET-MAD, with D3's dispersion, relaxed 32 placings, and has a work of separation of 1.98 J/m² for this one", "SiC ends, before relaxing and in one cell of its face, in SiC, Si₂C₂ at 0.9 Å, SiC at 1.8 Å, SiC at 2.7 Å", "Na₂PtO₂ ends, before relaxing and in one cell of its face, in Na, O at 0.7 Å, Pt at 1.3 Å, O at 1.9 Å"], "other_endings": [], "bonding": "shortest distance across 1.70 Å (O–Si, the film's atom first); contacts within 1.17 times their covalent radii and 0.7 Å of both atoms' shortest: O–Si 3.2 per nm² at 1.70 Å, Na–C 12.9 per nm² at 2.56–2.64 Å, Na–Si 6.5 per nm² at 2.93–2.94 Å", "structure": {"cell_A": [[3.074, 0.0, 0.0], [0.0, 10.063, 0.0], [0.0, 0.0, 53.76]], "symbols": "Si C Si Si C C Si C Si C Si Si C C Si C Si C Si Si C C Si C Si C Si Si C C Si C Si C Si Si C C Si C Si C Si Si C C Si C Si C Si Si C C Si C Na O Pt O Na Na O Pt O Na Na O Pt O Na Na O Pt O Na Na O Pt O Na Na O Pt O Na Na O Pt O Na Na O Pt O Na Na O Pt O Na Na O Pt O Na", "substrate_atoms": 56, "positions_from_the_learned_potential_A": [[1.54, 2.4, 7.43], [1.54, 0.69, 7.37], [3.07, 9.98, 7.98], [3.07, 5.07, 8.29], [3.07, 8.19, 8.22], [3.07, 3.26, 7.99], [1.54, 7.62, 8.95], [1.54, 5.69, 9.02], [0.0, 2.47, 9.93], [3.07, 0.63, 9.9], [1.54, 0.0, 10.77], [1.54, 5.05, 10.83], [1.54, 8.18, 10.8], [1.54, 3.17, 10.76], [3.07, 7.58, 11.67], [3.07, 5.66, 11.67], [1.54, 2.52, 12.56], [1.54, 0.62, 12.56], [3.07, 0.0, 13.45], [3.07, 5.03, 13.45], [3.07, 8.18, 13.45], [3.07, 3.15, 13.45], [1.54, 7.55, 14.34], [1.54, 5.66, 14.34], [0.0, 2.52, 15.22], [0.0, 0.62, 15.22], [1.54, 0.0, 16.11], [1.54, 5.03, 16.11], [1.54, 8.18, 16.11], [1.54, 3.15, 16.11], [3.07, 7.55, 17.0], [3.07, 5.66, 17.0], [1.54, 2.52, 17.89], [1.54, 0.62, 17.89], [3.07, 0.0, 18.77], [3.07, 5.03, 18.77], [3.07, 8.18, 18.77], [3.07, 3.15, 18.77], [1.54, 7.55, 19.66], [1.54, 5.66, 19.66], [0.0, 2.54, 20.56], [3.07, 0.63, 20.55], [1.54, 0.0, 21.41], [1.54, 5.04, 21.45], [1.54, 8.19, 21.45], [1.54, 3.15, 21.41], [0.0, 7.52, 22.33], [0.0, 5.66, 22.31], [1.54, 2.59, 23.25], [1.54, 0.65, 23.21], [0.0, 10.06, 23.98], [0.0, 4.99, 24.18], [0.0, 8.23, 24.16], [3.07, 3.14, 24.06], [1.54, 7.5, 24.97], [1.54, 5.71, 24.91], [3.07, 4.19, 46.39], [1.53, 2.66, 45.84], [3.07, 1.52, 45.14], [1.53, 0.37, 44.45], [1.53, 3.81, 43.8], [1.54, 0.94, 42.26], [0.01, 9.41, 41.62], [0.01, 3.25, 40.93], [1.54, 2.12, 40.25], [0.01, 0.58, 39.59], [1.54, 2.81, 38.06], [0.01, 1.27, 37.4], [1.54, 0.14, 36.71], [0.01, 9.07, 36.03], [0.01, 2.5, 35.38], [0.01, 9.76, 33.84], [0.01, 3.19, 33.18], [1.54, 2.05, 32.5], [0.01, 0.93, 31.75], [1.54, 9.4, 31.25], [0.0, 1.11, 29.36], [1.54, 9.28, 28.99], [1.55, 3.89, 28.57], [0.01, 2.76, 27.89], [1.54, 2.44, 26.12], [1.53, 9.22, 46.39], [3.07, 7.69, 45.84], [1.53, 6.55, 45.14], [3.07, 5.4, 44.45], [3.07, 8.84, 43.8], [0.01, 5.98, 42.26], [1.54, 4.38, 41.62], [1.54, 8.28, 40.93], [0.01, 7.15, 40.25], [1.54, 5.61, 39.59], [0.01, 7.84, 38.06], [1.54, 6.3, 37.4], [0.01, 5.17, 36.71], [1.54, 4.04, 36.03], [1.54, 7.53, 35.38], [1.54, 4.73, 33.84], [1.54, 8.22, 33.18], [0.01, 7.09, 32.5], [1.54, 5.94, 31.84], [0.01, 4.36, 31.19], [1.55, 6.75, 29.66], [0.01, 5.13, 29.09], [3.07, 8.7, 27.8], [1.54, 8.06, 26.58], [0.01, 5.74, 26.93]], "relaxed_positions_A": [[1.54, 2.4, 7.43], [1.54, 0.69, 7.37], [3.07, 9.98, 7.98], [3.07, 5.07, 8.29], [3.07, 8.19, 8.22], [3.07, 3.26, 7.99], [1.54, 7.62, 8.95], [1.54, 5.69, 9.02], [0.0, 2.47, 9.93], [3.07, 0.63, 9.9], [1.54, 0.0, 10.77], [1.54, 5.05, 10.83], [1.54, 8.18, 10.8], [1.54, 3.17, 10.76], [3.07, 7.58, 11.67], [3.07, 5.66, 11.67], [1.54, 2.52, 12.56], [1.54, 0.62, 12.56], [3.07, 0.0, 13.45], [3.07, 5.03, 13.45], [3.07, 8.18, 13.45], [3.07, 3.15, 13.45], [1.54, 7.55, 14.34], [1.54, 5.66, 14.34], [0.0, 2.52, 15.22], [0.0, 0.62, 15.22], [1.54, 0.0, 16.11], [1.54, 5.03, 16.11], [1.54, 8.18, 16.11], [1.54, 3.15, 16.11], [3.07, 7.55, 17.0], [3.07, 5.66, 17.0], [1.54, 2.52, 17.89], [1.54, 0.62, 17.89], [3.07, 0.0, 18.77], [3.07, 5.03, 18.77], [3.07, 8.18, 18.77], [3.07, 3.15, 18.77], [1.54, 7.55, 19.66], [1.54, 5.66, 19.66], [0.0, 2.55, 20.56], [3.07, 0.64, 20.55], [1.54, -0.01, 21.39], [1.54, 5.04, 21.46], [1.54, 8.19, 21.46], [1.54, 3.15, 21.43], [0.0, 7.51, 22.34], [0.0, 5.65, 22.34], [1.54, 2.59, 23.25], [1.54, 0.66, 23.22], [-0.0, 10.01, 23.88], [0.0, 5.02, 24.19], [-0.0, 8.23, 24.18], [3.07, 3.13, 24.09], [1.54, 7.5, 25.01], [1.54, 5.7, 24.97], [3.07, 4.2, 46.47], [1.53, 2.66, 45.92], [3.07, 1.52, 45.22], [1.53, 0.37, 44.54], [1.53, 3.82, 43.88], [1.54, 0.95, 42.34], [0.0, 9.42, 41.7], [0.0, 3.26, 41.01], [1.54, 2.12, 40.33], [0.0, 0.58, 39.68], [1.54, 2.82, 38.14], [0.0, 1.27, 37.48], [1.54, 0.14, 36.8], [0.0, 9.07, 36.11], [0.0, 2.5, 35.46], [0.01, 9.77, 33.92], [0.0, 3.19, 33.27], [1.54, 2.06, 32.58], [0.0, 0.93, 31.82], [1.54, 9.41, 31.32], [0.0, 1.18, 29.43], [1.54, 9.31, 29.02], [1.54, 3.96, 28.66], [0.0, 2.83, 27.95], [1.54, 2.73, 26.19], [1.53, 9.23, 46.47], [3.07, 7.69, 45.92], [1.53, 6.56, 45.22], [3.07, 5.4, 44.54], [3.07, 8.85, 43.88], [0.01, 5.98, 42.34], [1.54, 4.39, 41.7], [1.54, 8.29, 41.01], [0.0, 7.16, 40.33], [1.54, 5.62, 39.68], [0.01, 7.85, 38.14], [1.54, 6.31, 37.48], [0.0, 5.17, 36.8], [1.54, 4.04, 36.11], [1.54, 7.53, 35.46], [1.54, 4.74, 33.92], [1.54, 8.22, 33.27], [0.0, 7.09, 32.58], [1.54, 5.94, 31.93], [0.0, 4.36, 31.27], [1.54, 6.77, 29.77], [0.0, 5.19, 29.2], [3.07, 8.74, 27.83], [1.54, 8.11, 26.6], [0.0, 5.79, 27.02]], "largest_force_eV_per_A": 0.062}, "notes_on_the_results": {"warnings": ["Alone, the slab of SiC has states deep in its gap, as a face that isn't fully reconstructed does. Its bare levels, the dipole and the work may therefore be far from a real surface's, and so may the line-up where the crystals hardly bond.", "The joined cell has rearranged, moving an atom of Na in Na₂PtO₂ by 1.7 Å, and another search could end elsewhere.", "The crystals have begun to react or mix, and the values include that. These atoms have lost at least half of their shortest bonds to their own crystal, and are bonded to the other: 1 O of Na₂PtO₂ (from Na to Si)."]}, "run_times": ["structure search with the learned potential PET-MAD and D3 (106 atoms): 184 s on 16 vCPUs (Intel Xeon).", "r²SCAN+rVV10 potentials and edges of a bulk crystal in our DFT code, 2 runs (5 to 8 atoms): 5 to 9 s each on 16 vCPUs (AMD EPYC).", "HSE06 band edges of a bulk crystal in our DFT code, 2 runs (5 to 8 atoms): 6 to 7 s each on 16 vCPUs (AMD EPYC).", "r²SCAN+rVV10 relaxation of a slab in our DFT code, 3 runs (50 to 106 atoms): 69 to 637 s each on 16 vCPUs (Intel Xeon).", "r²SCAN+rVV10 single point of a slab in our DFT code, 3 runs (50 to 106 atoms): 12 to 98 s each on 16 vCPUs (AMD EPYC, Intel Xeon)."]}